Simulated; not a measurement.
{"formula": "FrAlH4", "space_group": "I4_1/amd", "property": "effective masses", "method": {"name": "r²SCAN without spin–orbit coupling or phonons, as the bare bands' conductivity masses, averaged over each edge's carriers at 300 K", "program": "The DFT code and BoltzTraP2 26.3.1", "known_error": "In our tests against HSE06 with spin–orbit coupling, r²SCAN's mean masses were 8% off for the electrons of 12 semiconductors and 13% off for the holes of nine, which were mostly too light."}, "notes": ["A carrier's mass is the harmonic mean over directions.", "The distance to the next band is the least at one k-point, among the states within 0.1 eV of the edge.", "Coordinates of k are in the reciprocal axes of the conventional cell.", "The remaining notes are on the crystal's structure and ground state.", "Nearly all the compounds of Fr from which the hull is built are copies of like elements' compounds, so a missing competing phase is likelier than usual.", "The gap in r²SCAN is typically 20 to 30% too narrow, by our tests."], "structure": {"origin_choice": 2, "cell": {"a": 5.73, "c": 14.672}, "sites": [["Fr", "4a", 0, 0.75, 0.125], ["Al", "4b", 0, 0.25, 0.375], ["H", "16h", 0, 0.0151, 0.3127]], "relaxed_in": "r²SCAN", "starting_structure": "a guess, made by putting other elements into another crystal's structure, with its cell estimated from like compounds, by learned potentials and a fit to DFT's volumes"}, "values": {"electron_mass_mₑ": 0.64, "electron_masses_by_direction_mₑ": {"in the ab plane": 0.51, "along c": 1.3}, "electron_density_of_states_mass_mₑ": 0.7, "effective_density_of_conduction_states_at_300_K_per_cm3": 1.5e+19, "conduction_bottom_at": "Γ", "distance_to_the_next_conduction_band_eV": 0.74, "hole_mass_mₑ": 2.6, "hole_masses_by_direction_mₑ": {"in the ab plane": 2.5, "along c": 2.6}, "hole_density_of_states_mass_mₑ": 5.5, "effective_density_of_valence_states_at_300_K_per_cm3": 3.2e+20, "valence_top_at": "near k = (0.23, 0.23, 0)", "distance_to_the_next_valence_band_eV": 0.0}, "ground_state": {"method": "r²SCAN", "program": "dft", "energy_above_hull_meV_per_atom": 0, "magnetic_order": "none"}, "run_times": {"this_property": ["r²SCAN single point with band energies, 2 runs (12 atoms, 36 k-points): 7 s (bands at 1 k-point) and 10 s (bands at 27 k-points) on 4 vCPUs (Intel Xeon).", "r²SCAN single point with band energies, 4 runs (12 atoms, 36 k-points): from 10 s (bands at 213 k-points) to 15 s (bands at 320 k-points) on 16 vCPUs (Intel Xeon), summing to 50 s.", "BoltzTraP2, band interpolation and Boltzmann transport (12 atoms, 6 bands, 366 irreducible k-points): 4 s on 4 vCPUs (AMD EPYC).", "Together these used 15 vCPU-minutes."]}}